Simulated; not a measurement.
{"material": "R-3c Al₂O₃(0001) on P4₂/mnm SnO₂(100)", "family": "junctions of semiconductors and insulators", "design": {"substrate": "SnO2", "film": "Al2O3", "fit": 1}, "method": "One abrupt interface between two stoichiometric slabs in vacuum, at 0 K, with the film strained to the substrate. Indices are on the axes of each space group's standard setting. Each crystal was relaxed beforehand in r²SCAN+rVV10 in VASP. The learned potential PET-MAD ranked its faces and endings, and with D3 chose the arrangement, and but for magnetic metals and some other magnets set the film's thinning and inner displacements and each slab's far face, which DFT holds as they are. r²SCAN+rVV10 in our DFT code (PAW, 480 eV, dipole correction) relaxed up to 6 Å on each side of the interface, and the same atoms of each slab alone, for up to three pairs of endings. The values are those of the pair with the highest work of separation less the cost of its two cuts, which is the potential's less what the bare slabs gain in DFT. Band edges are those of the unstrained bulk crystals in HSE06, plus any spin–orbit shift from r²SCAN in VASP, lined up by the atoms' potentials in each slab's middle, and followed to the interface along any field there.", "check_against_measurements": {"summary": "The valence offsets were compared with published measurements on 103 pairs, whatever face was measured, and the conduction offsets on 40, many of them derived from measured gaps. They were 0.91 and 0.93 eV off (root mean square). Half of the valence offsets were within 0.38 eV, but 19 missed by over 1 eV, and the worst by 3.9 eV. Sorted afterwards, those with a face that is said to be made neutral by a partly filled plane, or with a warning of a field, did no better than predicting no change, and those with a gap of over 6 eV were about 1.2 eV off. The work and the dipole are unchecked. About a fifth of the library was added after this comparison: most of its magnets, ordered alloys and semimetals, every crystal of over 24 atoms, and those with Pr, Nd or a noble gas.", "properties": {"valence offset": {"bar": "missed, with a mean error in a change of 0.92 eV, against a bar of 0.35 and 1.76 for predicting no change", "least_change_taken_as_resolved": "0.95 eV"}, "conduction offset": {"bar": "missed, with a mean error in a change of 0.70 eV, against a bar of 0.35 and 1.42 for predicting no change", "least_change_taken_as_resolved": "0.95 eV"}}}, "known_limit": "Our DFT code often warns that a k-mesh, which is shifted off Γ, lacks the crystal's symmetry. For 107 bulk crystals with that warning, the HSE06 gaps were within 0.1 eV of VASP's. Its effect on the slabs is untested.", "warnings": ["Nothing tests how far the two crystals would react in time, or whether this interface could be grown. Other faces, endings or oxygen contents can give very different values."], "caution": "Some of these results are doubtful; see the notes after them.", "substrate": {"formula": "SnO2", "space_group": "P4_2/mnm", "lattice_lengths_A": [4.752, 4.752, 3.205], "face": "(100)", "cells_in_the_ending": 1, "outer_planes_before_relaxing": "O, Sn at 0.9 Å, O at 1.8 Å, O at 2.4 Å", "on_the_relaxed_bare_face": "each element's outermost atom lies at a depth of 0.0 Å for O and 1.0 Å for Sn", "hse06_gap_eV": 2.85, "r2scan_rvv10_gap_without_spin_orbit_coupling_eV": 1.75, "spin_orbit_coupling_included": true, "bare_ionisation_energy_eV": 9.28, "bare_electron_affinity_eV": 6.43}, "film": {"formula": "Al2O3", "space_group": "R-3c", "lattice_lengths_A": [4.749, 4.749, 12.952], "face": "(0001)", "cells_in_the_ending": 1, "outer_planes_before_relaxing": "Al, O₃ at 0.8 Å, Al at 1.7 Å, Al at 2.2 Å", "on_the_relaxed_bare_face": "each element's outermost atom lies at a depth of 0.0 Å for Al and 0.2 Å for O", "note": "The lattice lengths are the unstrained crystal's, and the bare levels the strained film's.", "hse06_gap_eV": 8.2, "r2scan_rvv10_gap_without_spin_orbit_coupling_eV": 7.18, "spin_orbit_coupling_included": false, "bare_ionisation_energy_eV": 7.31, "bare_electron_affinity_eV": -0.89}, "fit": "4 cells of Al₂O₃(0001) on 5 of SnO₂(100), with [1-210] along [010], in 76.1 Å² and 280 atoms; the film is strained by +0.1% and −2.6% in the plane and +0.7% along its normal", "values": {"valence_offset_eV": 1.66, "conduction_offset_eV": 7.0, "work_of_separation_J_per_m2": 0.78, "shortest_distance_across_A": 1.87, "interface_dipole_eV": -0.32, "alignment": "staggered (type II), with the lower conduction edge in SnO₂ and the higher valence edge in Al₂O₃"}, "standard_errors": {}, "definitions": {"valence_offset_eV": "The film's valence edge less the substrate's.", "conduction_offset_eV": "The film's conduction edge less the substrate's.", "work_of_separation_J_per_m2": "The energy to part the interface into two relaxed slabs, with the film still strained.", "shortest_distance_across_A": "The shortest distance between an atom of the substrate and one of the film.", "interface_dipole_eV": "How far joining raises the film's levels against the substrate's, from where a common vacuum level puts them."}, "search": ["the learned potential PET-MAD, with D3's dispersion, relaxed 32 placings, and has a work of separation of 1.00 J/m² for this one", "SnO₂ ends, before relaxing and in one cell of its face, in O, Sn at 0.9 Å, O at 1.8 Å, O at 2.4 Å", "Al₂O₃ ends, before relaxing and in one cell of its face, in Al, O₃ at 0.8 Å, Al at 1.7 Å, Al at 2.2 Å"], "other_endings": [], "bonding": "shortest distance across 1.87 Å (Al–O, the film's atom first); contacts within 1.17 times their covalent radii and 0.7 Å of both atoms' shortest: Al–O 3.9 per nm² at 1.87–1.98 Å", "structure": {"cell_A": [[0.0, 4.752, 0.0], [-16.024, 0.0, 0.0], [0.0, 0.0, 50.4]], "symbols": "O Sn O O Sn O O Sn O O Sn O O Sn O O Sn O O Sn O O Sn O O Sn O O Sn O O Sn O O Sn O O Sn O O Sn O O Sn O O Sn O O Sn O O Sn O O Sn O O Sn O O Sn O O Sn O O Sn O O Sn O O Sn O O Sn O O Sn O O Sn O O Sn O O Sn O O Sn O O Sn O O Sn O O Sn O O Sn O O Sn O O Sn O O Sn O O Sn O O Sn O Al O O O Al Al O O O Al Al O O O Al Al O O O Al Al O O O Al Al O O O Al Al O O O Al Al O O O Al Al O O O Al Al O O O Al Al O O O Al Al O O O Al Al O O O Al Al O O O Al Al O O O Al Al O O O Al Al O O O Al Al O O O Al Al O O O Al Al O O O Al Al O O O Al Al O O O Al Al O O O Al Al O O O Al Al O O O Al Al O O O Al Al O O O Al Al O O O Al Al O O O Al Al O O O Al Al O O O Al Al O O O Al", "substrate_atoms": 120, "positions_from_the_learned_potential_A": [[-12.82, 1.73, 6.9], [-11.22, 2.32, 7.94], [-12.82, 3.43, 8.8], [-11.22, 0.97, 9.45], [-12.82, 0.01, 10.34], [-11.22, 3.82, 11.25], [-12.82, 1.45, 11.8], [-11.22, 2.38, 12.71], [-12.82, 3.3, 13.63], [-11.22, 0.92, 14.16], [-12.82, 0.0, 15.09], [-11.22, 3.83, 16.01], [-12.82, 1.45, 16.54], [-11.22, 2.38, 17.46], [-12.82, 3.3, 18.39], [-11.22, 0.92, 18.92], [-12.82, 0.0, 19.84], [-11.2, 3.84, 20.76], [-12.82, 1.44, 21.29], [-11.22, 2.39, 22.16], [-12.82, 3.38, 22.99], [-11.27, 1.11, 23.73], [-12.82, 4.66, 24.53], [-11.21, 4.0, 25.46], [-9.62, 1.73, 6.9], [-8.01, 2.32, 7.94], [-9.61, 3.43, 8.8], [-8.01, 0.97, 9.45], [-9.62, 0.01, 10.34], [-8.01, 3.82, 11.25], [-9.61, 1.45, 11.8], [-8.01, 2.38, 12.71], [-9.61, 3.3, 13.63], [-8.01, 0.92, 14.16], [-9.61, 0.0, 15.09], [-8.01, 3.83, 16.01], [-9.61, 1.45, 16.54], [-8.01, 2.38, 17.46], [-9.61, 3.3, 18.39], [-8.01, 0.92, 18.92], [-9.61, 0.0, 19.84], [-7.99, 3.85, 20.8], [-9.6, 1.42, 21.34], [-7.99, 2.37, 22.2], [-9.58, 3.3, 23.11], [-7.98, 0.97, 23.7], [-9.69, 0.03, 24.46], [-8.19, 4.48, 25.82], [-6.41, 1.73, 6.9], [-4.81, 2.32, 7.94], [-6.41, 3.43, 8.8], [-4.81, 0.97, 9.45], [-6.41, 0.01, 10.34], [-4.81, 3.82, 11.25], [-6.41, 1.45, 11.8], [-4.81, 2.38, 12.71], [-6.41, 3.3, 13.63], [-4.81, 0.92, 14.16], [-6.41, 0.0, 15.09], [-4.81, 3.83, 16.01], [-6.41, 1.45, 16.54], [-4.81, 2.38, 17.46], [-6.41, 3.3, 18.39], [-4.81, 0.92, 18.92], [-6.41, 0.0, 19.84], [-4.81, 3.85, 20.85], [-6.36, 1.44, 21.38], [-4.81, 2.39, 22.32], [-6.43, 3.29, 23.28], [-4.81, 1.02, 24.02], [-6.44, 4.67, 24.77], [-4.8, 3.75, 25.69], [-3.21, 1.73, 6.9], [-1.6, 2.32, 7.94], [-3.2, 3.43, 8.8], [-1.6, 0.97, 9.45], [-3.21, 0.01, 10.34], [-1.6, 3.82, 11.25], [-3.2, 1.45, 11.8], [-1.6, 2.38, 12.71], [-3.2, 3.3, 13.63], [-1.6, 0.92, 14.16], [-3.2, 0.0, 15.09], [-1.6, 3.83, 16.01], [-3.2, 1.45, 16.54], [-1.6, 2.38, 17.46], [-3.2, 3.3, 18.39], [-1.6, 0.92, 18.92], [-3.2, 0.0, 19.84], [-1.62, 3.84, 20.79], [-3.25, 1.44, 21.37], [-1.63, 2.37, 22.19], [-3.18, 3.28, 23.27], [-1.63, 0.96, 23.69], [-3.17, 4.67, 24.75], [-1.42, 4.49, 25.81], [-0.0, 1.73, 6.9], [-14.42, 2.32, 7.94], [-16.02, 3.43, 8.8], [-14.42, 0.97, 9.45], [-0.0, 0.01, 10.34], [-14.42, 3.82, 11.25], [-16.02, 1.45, 11.8], [-14.42, 2.38, 12.71], [0.0, 3.3, 13.63], [-14.42, 0.92, 14.16], [0.0, 0.0, 15.09], [-14.42, 3.83, 16.01], [0.0, 1.45, 16.54], [-14.42, 2.38, 17.46], [0.0, 3.3, 18.39], [-14.42, 0.92, 18.92], [0.0, 0.0, 19.84], [-14.44, 3.84, 20.76], [-0.01, 1.42, 21.34], [-14.42, 2.4, 22.16], [-0.04, 3.3, 23.11], [-14.37, 1.12, 23.73], [-15.95, 0.03, 24.46], [-14.43, 3.97, 25.44], [-8.84, 0.31, 43.5], [-10.28, 4.23, 43.27], [-7.43, 4.16, 43.28], [-8.8, 1.98, 43.28], [-10.18, 2.67, 42.37], [-7.5, 2.67, 42.12], [-11.42, 3.4, 41.12], [-10.17, 1.19, 41.12], [-8.92, 3.4, 41.11], [-8.84, 0.29, 40.23], [-10.16, 2.67, 39.78], [-7.6, 4.31, 38.92], [-8.83, 1.74, 38.93], [-10.07, 4.31, 38.93], [-7.5, 2.67, 38.07], [-8.82, 0.28, 37.61], [-8.73, 3.39, 36.76], [-7.5, 1.21, 36.75], [-10.27, 1.02, 36.75], [-10.17, 2.66, 35.9], [-11.49, 0.29, 35.43], [-8.93, 1.94, 34.57], [-10.16, 4.12, 34.58], [-11.4, 1.94, 34.58], [-8.84, 0.29, 33.72], [-10.16, 2.66, 33.26], [-10.07, 1.02, 32.41], [-8.83, 3.59, 32.4], [-7.6, 1.02, 32.4], [-7.5, 2.66, 31.52], [-8.81, 0.28, 31.06], [-10.26, 4.28, 30.24], [-7.46, 4.15, 30.23], [-8.73, 1.93, 30.26], [-10.12, 2.61, 29.21], [-11.44, 0.24, 28.92], [-11.38, 3.4, 28.12], [-10.14, 1.09, 28.01], [-8.87, 3.34, 28.14], [-8.71, 0.19, 27.58], [-4.83, 2.69, 43.5], [-6.27, 1.86, 43.27], [-3.43, 1.79, 43.28], [-4.79, 4.36, 43.28], [-6.17, 0.3, 42.37], [-3.49, 0.3, 42.12], [-7.42, 1.03, 41.12], [-6.17, 3.56, 41.12], [-4.91, 1.03, 41.11], [-4.84, 2.66, 40.23], [-6.15, 0.29, 39.78], [-3.59, 1.94, 38.92], [-4.82, 4.12, 38.93], [-6.06, 1.94, 38.93], [-3.5, 0.29, 38.07], [-4.82, 2.66, 37.61], [-4.72, 1.02, 36.76], [-3.49, 3.59, 36.75], [-6.26, 3.39, 36.75], [-6.17, 0.28, 35.9], [-7.49, 2.67, 35.43], [-4.93, 4.31, 34.57], [-6.16, 1.74, 34.58], [-7.4, 4.31, 34.58], [-4.83, 2.67, 33.72], [-6.15, 0.28, 33.26], [-6.06, 3.39, 32.41], [-4.83, 1.21, 32.4], [-3.59, 3.39, 32.4], [-3.49, 0.3, 31.51], [-4.81, 2.71, 31.05], [-6.24, 1.94, 30.22], [-3.49, 1.8, 30.21], [-4.75, 4.36, 30.2], [-6.16, 0.34, 29.18], [-7.45, 2.68, 28.96], [-7.37, 1.13, 28.07], [-6.22, 3.61, 28.04], [-4.85, 1.15, 27.94], [-4.81, 2.84, 27.45], [-0.82, 0.31, 43.5], [-2.27, 4.23, 43.27], [-15.45, 4.16, 43.28], [-0.78, 1.98, 43.28], [-2.17, 2.67, 42.37], [-15.51, 2.67, 42.12], [-3.41, 3.4, 41.12], [-2.16, 1.19, 41.12], [-0.9, 3.4, 41.11], [-0.83, 0.29, 40.23], [-2.15, 2.67, 39.78], [-15.61, 4.31, 38.92], [-0.82, 1.74, 38.93], [-2.05, 4.31, 38.93], [-15.52, 2.67, 38.07], [-0.81, 0.28, 37.61], [-0.72, 3.39, 36.76], [-15.51, 1.21, 36.75], [-2.25, 1.02, 36.75], [-2.16, 2.66, 35.9], [-3.48, 0.29, 35.43], [-0.92, 1.94, 34.57], [-2.15, 4.12, 34.58], [-3.39, 1.94, 34.58], [-0.83, 0.29, 33.72], [-2.15, 2.66, 33.26], [-2.05, 1.02, 32.41], [-0.82, 3.59, 32.4], [-15.61, 1.02, 32.4], [-15.52, 2.66, 31.52], [-0.8, 0.28, 31.06], [-2.26, 4.33, 30.23], [-15.48, 4.11, 30.25], [-0.74, 1.93, 30.25], [-2.17, 2.7, 29.21], [-3.51, 0.37, 28.91], [-3.37, 3.56, 28.04], [-2.22, 1.22, 28.05], [-0.86, 3.36, 28.15], [-0.92, 0.2, 27.58], [-12.84, 2.69, 43.5], [-14.28, 1.86, 43.27], [-11.44, 1.79, 43.28], [-12.8, 4.36, 43.28], [-14.18, 0.3, 42.37], [-11.5, 0.3, 42.12], [-15.43, 1.03, 41.12], [-14.18, 3.56, 41.12], [-12.92, 1.03, 41.11], [-12.85, 2.66, 40.23], [-14.16, 0.29, 39.78], [-11.6, 1.94, 38.92], [-12.83, 4.12, 38.93], [-14.07, 1.94, 38.93], [-11.51, 0.29, 38.07], [-12.83, 2.66, 37.61], [-12.74, 1.02, 36.76], [-11.5, 3.59, 36.75], [-14.27, 3.39, 36.75], [-14.18, 0.28, 35.9], [-15.5, 2.67, 35.43], [-12.94, 4.31, 34.57], [-14.17, 1.74, 34.58], [-15.41, 4.31, 34.58], [-12.85, 2.67, 33.72], [-14.16, 0.28, 33.26], [-14.07, 3.39, 32.41], [-12.84, 1.21, 32.4], [-11.6, 3.39, 32.4], [-11.51, 0.27, 31.5], [-12.82, 2.65, 31.06], [-14.25, 1.88, 30.2], [-11.49, 1.74, 30.2], [-12.75, 4.29, 30.22], [-14.2, 0.23, 29.18], [-15.53, 2.58, 28.94], [-15.48, 1.02, 28.02], [-14.23, 3.48, 28.11], [-12.86, 0.92, 28.0], [-12.83, 2.6, 27.86]], "relaxed_positions_A": [[-12.82, 1.73, 6.9], [-11.22, 2.32, 7.94], [-12.82, 3.43, 8.8], [-11.22, 0.97, 9.45], [-12.82, 0.01, 10.34], [-11.22, 3.82, 11.25], [-12.82, 1.45, 11.8], [-11.22, 2.38, 12.71], [-12.82, 3.3, 13.63], [-11.22, 0.92, 14.16], [-12.82, 0.0, 15.09], [-11.22, 3.83, 16.01], [-12.82, 1.45, 16.54], [-11.22, 2.38, 17.46], [-12.82, 3.3, 18.39], [-11.22, 0.92, 18.92], [-12.82, 0.0, 19.84], [-11.21, 3.82, 20.72], [-12.82, 1.46, 21.28], [-11.24, 2.43, 22.2], [-12.82, 3.47, 23.02], [-11.29, 1.15, 23.77], [-12.83, 4.66, 24.74], [-11.14, 3.92, 25.41], [-9.62, 1.73, 6.9], [-8.01, 2.32, 7.94], [-9.61, 3.43, 8.8], [-8.01, 0.97, 9.45], [-9.62, 0.01, 10.34], [-8.01, 3.82, 11.25], [-9.61, 1.45, 11.8], [-8.01, 2.38, 12.71], [-9.61, 3.3, 13.63], [-8.01, 0.92, 14.16], [-9.61, 0.0, 15.09], [-8.01, 3.83, 16.01], [-9.61, 1.45, 16.54], [-8.01, 2.38, 17.46], [-9.61, 3.3, 18.39], [-8.01, 0.92, 18.92], [-9.61, 0.0, 19.84], [-7.99, 3.82, 20.74], [-9.62, 1.42, 21.33], [-8.0, 2.37, 22.19], [-9.58, 3.37, 23.02], [-7.98, 1.03, 23.72], [-9.69, 0.06, 24.42], [-8.18, 4.28, 25.68], [-6.41, 1.73, 6.9], [-4.81, 2.32, 7.94], [-6.41, 3.43, 8.8], [-4.81, 0.97, 9.45], [-6.41, 0.01, 10.34], [-4.81, 3.82, 11.25], [-6.41, 1.45, 11.8], [-4.81, 2.38, 12.71], [-6.41, 3.3, 13.63], [-4.81, 0.92, 14.16], [-6.41, 0.0, 15.09], [-4.81, 3.83, 16.01], [-6.41, 1.45, 16.54], [-4.81, 2.38, 17.46], [-6.41, 3.3, 18.39], [-4.81, 0.92, 18.92], [-6.41, 0.0, 19.84], [-4.81, 3.82, 20.8], [-6.37, 1.44, 21.35], [-4.81, 2.38, 22.31], [-6.43, 3.34, 23.19], [-4.81, 1.0, 23.99], [-6.42, 4.64, 24.76], [-4.8, 3.61, 25.53], [-3.21, 1.73, 6.9], [-1.6, 2.32, 7.94], [-3.2, 3.43, 8.8], [-1.6, 0.97, 9.45], [-3.21, 0.01, 10.34], [-1.6, 3.82, 11.25], [-3.2, 1.45, 11.8], [-1.6, 2.38, 12.71], [-3.2, 3.3, 13.63], [-1.6, 0.92, 14.16], [-3.2, 0.0, 15.09], [-1.6, 3.83, 16.01], [-3.2, 1.45, 16.54], [-1.6, 2.38, 17.46], [-3.2, 3.3, 18.39], [-1.6, 0.92, 18.92], [-3.2, 0.0, 19.84], [-1.62, 3.82, 20.74], [-3.25, 1.43, 21.34], [-1.62, 2.37, 22.17], [-3.18, 3.33, 23.18], [-1.64, 1.02, 23.71], [-3.19, 4.64, 24.73], [-1.43, 4.29, 25.68], [-0.0, 1.73, 6.9], [-14.42, 2.32, 7.94], [-16.02, 3.43, 8.8], [-14.42, 0.97, 9.45], [-0.0, 0.01, 10.34], [-14.42, 3.82, 11.25], [-16.02, 1.45, 11.8], [-14.42, 2.38, 12.71], [0.0, 3.3, 13.63], [-14.42, 0.92, 14.16], [0.0, 0.0, 15.09], [-14.42, 3.83, 16.01], [0.0, 1.45, 16.54], [-14.42, 2.38, 17.46], [0.0, 3.3, 18.39], [-14.42, 0.92, 18.92], [0.0, 0.0, 19.84], [-14.43, 3.82, 20.72], [0.01, 1.42, 21.33], [-14.4, 2.43, 22.21], [-0.05, 3.37, 23.01], [-14.36, 1.15, 23.78], [-15.96, 0.06, 24.4], [-14.51, 3.88, 25.36], [-8.84, 0.14, 43.29], [-10.28, 4.06, 43.06], [-7.44, 3.99, 43.07], [-8.8, 1.8, 43.07], [-10.18, 2.5, 42.16], [-7.5, 2.49, 41.91], [-11.43, 3.23, 40.91], [-10.18, 1.01, 40.91], [-8.92, 3.22, 40.9], [-8.85, 0.11, 40.02], [-10.16, 2.49, 39.57], [-7.6, 4.14, 38.71], [-8.83, 1.57, 38.72], [-10.07, 4.13, 38.72], [-7.51, 2.49, 37.86], [-8.82, 0.11, 37.4], [-8.73, 3.21, 36.55], [-7.5, 1.03, 36.54], [-10.27, 0.84, 36.54], [-10.18, 2.48, 35.69], [-11.49, 0.12, 35.22], [-8.93, 1.76, 34.36], [-10.17, 3.94, 34.37], [-11.4, 1.76, 34.37], [-8.84, 0.12, 33.51], [-10.16, 2.48, 33.05], [-10.07, 0.84, 32.2], [-8.83, 3.41, 32.19], [-7.6, 0.84, 32.19], [-7.51, 2.48, 31.35], [-8.81, 0.11, 30.87], [-10.26, 4.12, 30.02], [-7.46, 3.98, 30.02], [-8.74, 1.75, 30.04], [-10.1, 2.41, 28.97], [-11.42, -0.0, 28.63], [-11.39, 3.15, 27.91], [-10.11, 0.88, 27.79], [-8.84, 3.15, 27.93], [-8.68, 0.0, 27.42], [-4.83, 2.51, 43.29], [-6.27, 1.68, 43.06], [-3.43, 1.61, 43.07], [-4.79, 4.18, 43.07], [-6.17, 0.12, 42.16], [-3.49, 0.12, 41.91], [-7.42, 0.85, 40.91], [-6.17, 3.39, 40.91], [-4.91, 0.85, 40.9], [-4.84, 2.48, 40.02], [-6.15, 0.12, 39.57], [-3.59, 1.76, 38.71], [-4.83, 3.94, 38.72], [-6.06, 1.76, 38.72], [-3.5, 0.12, 37.86], [-4.82, 2.48, 37.4], [-4.73, 0.84, 36.55], [-3.49, 3.41, 36.54], [-6.26, 3.22, 36.54], [-6.17, 0.11, 35.69], [-7.49, 2.49, 35.22], [-4.93, 4.14, 34.36], [-6.16, 1.57, 34.37], [-7.4, 4.13, 34.37], [-4.84, 2.49, 33.51], [-6.15, 0.11, 33.05], [-6.06, 3.21, 32.2], [-4.83, 1.03, 32.19], [-3.59, 3.22, 32.19], [-3.5, 0.12, 31.33], [-4.81, 2.53, 30.87], [-6.23, 1.77, 30.01], [-3.49, 1.63, 30.0], [-4.74, 4.19, 29.98], [-6.16, 0.16, 29.0], [-7.44, 2.5, 28.77], [-7.34, 0.97, 27.85], [-6.22, 3.44, 27.84], [-4.83, 0.98, 27.7], [-4.8, 2.68, 27.28], [-0.83, 0.14, 43.29], [-2.27, 4.06, 43.06], [-15.45, 3.99, 43.07], [-0.79, 1.8, 43.07], [-2.17, 2.5, 42.16], [-15.51, 2.49, 41.91], [-3.41, 3.23, 40.91], [-2.16, 1.01, 40.91], [-0.91, 3.22, 40.9], [-0.83, 0.11, 40.02], [-2.15, 2.49, 39.57], [-15.61, 4.14, 38.71], [-0.82, 1.57, 38.72], [-2.06, 4.13, 38.72], [-15.52, 2.49, 37.86], [-0.81, 0.11, 37.4], [-0.72, 3.21, 36.55], [-15.51, 1.03, 36.54], [-2.26, 0.84, 36.54], [-2.17, 2.48, 35.69], [-3.48, 0.12, 35.22], [-0.92, 1.76, 34.36], [-2.15, 3.94, 34.37], [-3.39, 1.76, 34.37], [-0.83, 0.12, 33.51], [-2.15, 2.48, 33.05], [-2.06, 0.84, 32.2], [-0.82, 3.41, 32.19], [-15.61, 0.84, 32.19], [-15.55, 2.5, 31.34], [-0.8, 0.1, 30.87], [-2.26, 4.15, 30.02], [-15.48, 3.92, 30.04], [-0.7, 1.74, 30.04], [-2.18, 2.53, 29.03], [-3.51, 0.2, 28.73], [-3.36, 3.4, 27.84], [-2.22, 1.05, 27.84], [-0.86, 3.17, 27.95], [-0.94, 0.01, 27.42], [-12.85, 2.51, 43.29], [-14.29, 1.68, 43.06], [-11.44, 1.61, 43.07], [-12.81, 4.18, 43.07], [-14.19, 0.12, 42.16], [-11.5, 0.12, 41.91], [-15.43, 0.85, 40.91], [-14.18, 3.39, 40.91], [-12.93, 0.85, 40.9], [-12.85, 2.48, 40.02], [-14.17, 0.12, 39.57], [-11.6, 1.76, 38.71], [-12.84, 3.94, 38.72], [-14.07, 1.76, 38.72], [-11.51, 0.12, 37.86], [-12.83, 2.48, 37.4], [-12.74, 0.84, 36.55], [-11.51, 3.41, 36.54], [-14.27, 3.22, 36.54], [-14.18, 0.11, 35.69], [-15.5, 2.49, 35.22], [-12.94, 4.14, 34.36], [-14.17, 1.57, 34.37], [-15.41, 4.13, 34.37], [-12.85, 2.49, 33.51], [-14.17, 0.11, 33.05], [-14.07, 3.21, 32.2], [-12.84, 1.03, 32.19], [-11.6, 3.22, 32.19], [-11.5, 0.08, 31.29], [-12.83, 2.47, 30.95], [-14.15, 1.69, 29.88], [-11.55, 1.57, 29.91], [-12.76, 4.04, 29.97], [-14.21, -0.01, 28.89], [-15.54, 2.38, 28.71], [-15.49, 0.82, 27.8], [-14.22, 3.24, 27.88], [-12.85, 0.69, 27.75], [-12.84, 2.32, 28.3]], "largest_force_eV_per_A": 0.067}, "notes_on_the_results": {"warnings": ["The joined cell has rearranged, moving an atom of Al in Al₂O₃ by 1.3 Å, and another search could end elsewhere."]}, "run_times": ["structure search with the learned potential PET-MAD and D3 (280 atoms): 683 s on 16 vCPUs (AMD EPYC).", "r²SCAN+rVV10 potentials and edges of a bulk crystal in our DFT code, 2 runs (6 to 10 atoms): 6 to 8 s each on 16 vCPUs (AMD EPYC, Intel Xeon).", "HSE06 band edges of a bulk crystal in our DFT code, 2 runs (6 to 10 atoms): 5 to 20 s each on 16 vCPUs (AMD EPYC, Intel Xeon).", "r²SCAN+rVV10 relaxation of a slab in our DFT code, 3 runs (120 to 280 atoms): 95 to 3,453 s each on 16 vCPUs (AMD EPYC).", "r²SCAN+rVV10 single point of a slab in our DFT code, 3 runs (120 to 280 atoms): 79 to 324 s each on 16 vCPUs (AMD EPYC)."]}